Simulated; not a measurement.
{"series": "Adsorption of HCl on fluorinated SiO₂, beyond DFT", "what_changes": "its form and face", "about": "These values are gathered from the members' own records, and the series may have further members that aren't given here. A pair of members is compared in the methods that have both. The methods disagree on it if two put it in opposite orders, each by more than any stated margin, and it's otherwise too close to tell if one is within that margin. Signs are counted likewise. A percentage is null where the mean size is within the margin. Agreement between methods doesn't show that they're right.", "quantities": [{"quantity": "adsorption energy, in eV", "methods_and_checks": ["Plane-wave PAW DFT, with one adsorbate in a periodic slab's cell. A learned potential proposed the poses, r²SCAN+rVV10 relaxed the best, and the other functionals took its lowest structure, which they relaxed again on metals and left as it was elsewhere, so another form may be lower in them. Each value is for the lowest structure found in which the adsorbate stays whole, counted from the clean slab and the free adsorbate, and is negative for binding. A member that reacted in every start, or in effect in its lowest structure, is missing. Reactions weren't searched for and no barrier was calculated, so a member with no remark on a lower product may be only metastable too. Members can also differ in their cell, as each one's coverage shows, and unlike surfaces in their slab's thickness and in how fully they're ended. The methods beyond DFT are single points on r²SCAN+rVV10's structures. The RPA takes the whole slab and PBEsol's orbitals, and rSE adds renormalised single excitations. A CCSD(T)-corrected value is RPA+rSE's on the slab, or failing that r²SCAN+rVV10's, plus CCSD(T)'s difference from it on a capped cluster."], "members": [{"member": "α-quartz SiO₂(0001) with 9.7 F per nm²", "note": "0.7 per nm²; hydrogen-bonded; in r²SCAN+rVV10 its class is unchecked against measurements; in CCSD(T) its class is unchecked against measurements", "CCSD(T)-corrected": -0.17, "RPA+rSE": -0.18, "RPA": -0.13, "r²SCAN+rVV10": -0.22, "rev-vdW-DF2": -0.16, "RPBE-D3": -0.16, "HSE06-D3": -0.2, "ωB97M-V": -0.2}, {"member": "α-cristobalite SiO₂(101) with 4.9 F per nm²", "note": "0.6 per nm²; no bond to the surface; in r²SCAN+rVV10 its class is unchecked against measurements; in CCSD(T) its class is unchecked against measurements", "CCSD(T)-corrected": -0.19, "RPA+rSE": -0.2, "RPA": -0.15, "r²SCAN+rVV10": -0.23, "rev-vdW-DF2": -0.19, "RPBE-D3": -0.2, "HSE06-D3": -0.22, "ωB97M-V": -0.22}, {"member": "amorphous SiO₂ with 4.1 F per nm²", "note": "0.7 per nm²; hydrogen-bonded, reaching below the outermost atoms; counted from a metastable form of the clean slab; in r²SCAN+rVV10 its class is unchecked against measurements; in CCSD(T) its class is unchecked against measurements", "CCSD(T)-corrected": -0.24, "RPA+rSE": -0.25, "RPA": -0.19, "r²SCAN+rVV10": -0.28, "rev-vdW-DF2": -0.26, "RPBE-D3": -0.26, "HSE06-D3": -0.31, "ωB97M-V": -0.28}], "agreement": {"margin": 0.05, "all methods": {"on_each_member's_sign": {"agree": 3, "disagree": 0}, "on_each_pair's_order": {"agree": 1, "disagree": 0, "too_close_to_tell": 2}}, "RPA+rSE against CCSD(T)-corrected": {"on_each_member's_sign": {"agree": 3, "disagree": 0}, "on_each_pair's_order": {"agree": 1, "disagree": 0, "too_close_to_tell": 2}, "mean_difference": -0.01, "mean_absolute_difference_as_percent_of_the_mean_size": 5.0, "mean_absolute_difference_in_changes_between_members_as_percent_of_their_mean_size": null}, "RPA against CCSD(T)-corrected": {"on_each_member's_sign": {"agree": 3, "disagree": 0}, "on_each_pair's_order": {"agree": 1, "disagree": 0, "too_close_to_tell": 2}, "mean_difference": 0.0433, "mean_absolute_difference_as_percent_of_the_mean_size": 21.7, "mean_absolute_difference_in_changes_between_members_as_percent_of_their_mean_size": null}, "r²SCAN+rVV10 against CCSD(T)-corrected": {"on_each_member's_sign": {"agree": 3, "disagree": 0}, "on_each_pair's_order": {"agree": 1, "disagree": 0, "too_close_to_tell": 2}, "mean_difference": -0.0433, "mean_absolute_difference_as_percent_of_the_mean_size": 21.7, "mean_absolute_difference_in_changes_between_members_as_percent_of_their_mean_size": null}, "rev-vdW-DF2 against CCSD(T)-corrected": {"on_each_member's_sign": {"agree": 3, "disagree": 0}, "on_each_pair's_order": {"agree": 1, "disagree": 0, "too_close_to_tell": 2}, "mean_difference": -0.00333, "mean_absolute_difference_as_percent_of_the_mean_size": 5.0, "mean_absolute_difference_in_changes_between_members_as_percent_of_their_mean_size": null}, "RPBE-D3 against CCSD(T)-corrected": {"on_each_member's_sign": {"agree": 3, "disagree": 0}, "on_each_pair's_order": {"agree": 1, "disagree": 0, "too_close_to_tell": 2}, "mean_difference": -0.00667, "mean_absolute_difference_as_percent_of_the_mean_size": 6.7, "mean_absolute_difference_in_changes_between_members_as_percent_of_their_mean_size": null}, "HSE06-D3 against CCSD(T)-corrected": {"on_each_member's_sign": {"agree": 3, "disagree": 0}, "on_each_pair's_order": {"agree": 1, "disagree": 0, "too_close_to_tell": 2}, "mean_difference": -0.0433, "mean_absolute_difference_as_percent_of_the_mean_size": 21.7, "mean_absolute_difference_in_changes_between_members_as_percent_of_their_mean_size": null}, "ωB97M-V against CCSD(T)-corrected": {"on_each_member's_sign": {"agree": 3, "disagree": 0}, "on_each_pair's_order": {"agree": 1, "disagree": 0, "too_close_to_tell": 2}, "mean_difference": -0.0333, "mean_absolute_difference_as_percent_of_the_mean_size": 16.7, "mean_absolute_difference_in_changes_between_members_as_percent_of_their_mean_size": null}}}]}